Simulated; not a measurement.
{"material": "amorphous Si₆₉Ta₂₅Mg₆ oxide", "family": "silicate, aluminate and oxynitride glasses", "design": {"Al": 0, "Mg": 6, "Sr": 0, "La": 0, "Y": 0, "Sc": 0, "Ta": 25, "Ti": 0, "nitrogen": 0}, "nominal_atomic_percent": {"Si": 22.51, "Ta": 8.16, "Mg": 1.96, "O": 67.37}, "method": "One small cell of this glass, which a learned potential quenched from the melt. r²SCAN in the DFT code relaxed the atoms without spin, in a cell whose volume the potential had set, and HSE06 was run on the result. A gap lies between a cell's highest filled and lowest empty levels at Γ, so tail and defect states count. The formation energy is from the elements' crystals and O₂ and N₂ molecules, with no correction. The quench is many orders of magnitude faster than any real melt's, and the glass has no hydrogen or pores, so a deposited film may be denser or lighter. This composition may crystallise or unmix when it is really melted.", "check_against_measurements": "None of these values has been checked against measurements.", "atoms_in_the_cell": {"Mg": 1, "O": 52, "Si": 18, "Ta": 6}, "shows_crystalline_order": false, "formation_energy_ev_per_atom": -2.899, "r2scan_gap_ev": 3.581, "hse06_gap_ev": 4.746, "relaxation": {"converged": true, "steps": 8, "energy_change_ev": -0.225, "largest_force_left_ev_per_angstrom": 0.045}, "structure_from_the_learned_potential": {"cubic_cell_side_angstrom": 10.569, "positions_angstrom": {"Mg": [[7.848, 9.727, 6.285]], "O": [[4.921, 5.392, 5.455], [4.534, 4.828, 2.305], [0.136, 0.955, 6.42], [4.847, 6.16, 8.257], [1.24, 8.236, 0.765], [10.419, 3.707, 10.4], [10.044, 3.206, 7.658], [0.81, 7.491, 8.517], [0.806, 3.824, 2.571], [10.056, 9.759, 1.96], [8.12, 7.301, 3.642], [8.723, 2.606, 5.381], [0.137, 6.762, 2.664], [7.976, 0.702, 0.487], [2.757, 1.398, 6.531], [4.303, 0.105, 3.651], [3.128, 3.902, 7.406], [1.931, 1.958, 8.862], [1.792, 9.622, 7.415], [2.144, 10.045, 2.335], [8.188, 6.427, 1.473], [3.453, 8.22, 8.967], [1.93, 10.186, 4.888], [2.894, 6.902, 2.365], [6.178, 8.043, 9.598], [1.396, 5.563, 0.696], [2.106, 2.907, 0.654], [4.54, 1.985, 8.473], [2.829, 4.219, 4.351], [5.649, 10.478, 9.809], [3.581, 0.967, 0.139], [0.643, 3.225, 5.206], [9.176, 5.384, 8.792], [2.219, 1.816, 3.51], [4.367, 6.509, 0.211], [1.028, 0.362, 0.178], [7.875, 10.205, 8.256], [7.37, 9.081, 1.714], [7.917, 3.17, 1.578], [9.433, 1.612, 2.976], [5.905, 2.351, 0.123], [2.629, 7.076, 6.765], [4.92, 2.309, 4.686], [6.659, 4.028, 3.895], [9.172, 4.797, 3.481], [8.877, 8.298, 9.937], [6.844, 1.153, 3.307], [8.758, 7.912, 7.042], [5.633, 7.195, 2.402], [8.157, 2.95, 9.51], [8.651, 9.871, 4.439], [6.172, 10.545, 5.611]], "Si": [[3.106, 2.297, 7.809], [2.108, 1.52, 10.412], [5.606, 0.809, 4.398], [1.418, 6.885, 1.647], [7.212, 7.546, 2.262], [9.161, 6.278, 2.84], [0.954, 9.746, 1.307], [4.758, 7.325, 9.446], [4.936, 1.324, 9.919], [2.692, 0.267, 3.607], [10.13, 2.49, 6.187], [4.343, 6.376, 1.813], [2.18, 8.16, 7.949], [0.989, 4.012, 0.954], [1.591, 3.254, 3.889], [9.471, 3.787, 9.073], [1.608, 0.249, 6.333], [7.53, 2.291, 0.296]], "Ta": [[8.294, 3.125, 3.499], [7.378, 9.64, 9.874], [3.768, 5.581, 6.882], [4.778, 4.071, 4.046], [8.506, 10.525, 2.794], [9.497, 7.247, 8.529]]}}, "structure_relaxed_by_dft": {"cubic_cell_side_angstrom": 10.569, "positions_angstrom": {"Mg": [[7.785, 9.651, 6.266]], "O": [[4.965, 5.364, 5.508], [4.513, 4.82, 2.322], [0.145, 0.962, 6.397], [4.777, 6.144, 8.268], [1.235, 8.226, 0.798], [10.414, 3.693, 10.413], [10.064, 3.198, 7.661], [0.811, 7.541, 8.508], [0.86, 3.848, 2.574], [10.092, 9.735, 2.027], [8.111, 7.226, 3.715], [8.734, 2.617, 5.37], [0.132, 6.738, 2.694], [7.946, 0.684, 0.349], [2.748, 1.449, 6.519], [4.353, 0.132, 3.624], [2.971, 3.95, 7.452], [1.884, 1.917, 8.863], [1.826, 9.64, 7.368], [2.203, 10.044, 2.33], [8.204, 6.473, 1.5], [3.429, 8.224, 8.962], [1.982, 10.217, 4.87], [2.891, 6.892, 2.38], [6.144, 8.053, 9.573], [1.385, 5.567, 0.691], [2.125, 2.908, 0.64], [4.488, 2.082, 8.462], [2.847, 4.234, 4.403], [5.64, 10.524, 9.628], [3.587, 0.956, 0.1], [0.651, 3.224, 5.203], [9.193, 5.385, 8.79], [2.263, 1.849, 3.494], [4.332, 6.522, 0.223], [1.026, 0.348, 0.206], [7.864, 10.202, 8.185], [7.358, 9.093, 1.879], [7.917, 3.11, 1.556], [9.447, 1.582, 2.989], [5.899, 2.349, 0.089], [2.641, 7.059, 6.765], [4.938, 2.318, 4.696], [6.661, 4.019, 3.819], [9.172, 4.741, 3.43], [8.826, 8.319, 9.9], [6.918, 1.176, 3.381], [8.746, 7.879, 7.073], [5.639, 7.165, 2.418], [8.152, 2.964, 9.469], [8.703, 9.853, 4.521], [6.15, 10.522, 5.618]], "Si": [[3.039, 2.341, 7.819], [2.1, 1.502, 10.42], [5.635, 0.814, 4.41], [1.408, 6.869, 1.674], [7.22, 7.539, 2.334], [9.15, 6.25, 2.861], [0.968, 9.743, 1.345], [4.727, 7.341, 9.459], [4.924, 1.348, 9.857], [2.747, 0.302, 3.59], [10.13, 2.496, 6.178], [4.344, 6.365, 1.833], [2.177, 8.18, 7.925], [1.001, 4.009, 0.952], [1.622, 3.279, 3.91], [9.476, 3.797, 9.068], [1.623, 0.282, 6.301], [7.519, 2.286, 0.242]], "Ta": [[8.293, 3.057, 3.469], [7.352, 9.694, 9.798], [3.739, 5.552, 6.879], [4.821, 4.079, 4.067], [8.534, 10.471, 2.877], [9.501, 7.254, 8.556]]}}, "run_times": ["a learned potential's quench at 7 K/ps in LAMMPS, 4 melts to a run, 4 runs (398 to 403 atoms): 3,294 to 3,853 s each on 4 vCPUs (AMD EPYC).", "a learned potential's quench of 6 small cells in LAMMPS (79 atoms): 287 s on 4 vCPUs (AMD EPYC).", "r²SCAN relaxation, 6 runs (77 to 81 atoms): 44 to 101 s each on 16 vCPUs (Intel Xeon).", "r²SCAN single point, 6 runs (77 to 81 atoms): 9 to 16 s each on 16 vCPUs (Intel Xeon).", "HSE06 single point, 6 runs (77 to 81 atoms): 20 to 63 s each on 16 vCPUs (AMD EPYC, Intel Xeon)."]}